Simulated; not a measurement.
{"formula": "Ca2LaSb2", "space_group": "P-3m1", "property": "orbital make-up of the electronic states", "method": {"name": "r²SCAN+rVV10, with Löwdin's projections of the states", "program": "our DFT code", "known_error": "In our tests on 61 crystals, our DFT code and VASP agreed within 0.05 eV on a centre and 1 point on a share nine times in ten, but another choice of orbitals often changes a share by 10 to 60% of itself, and typically moves a centre by 0.1 eV, or by 0.3 for an early metal's d and 0.7 for a metal's p."}, "notes": ["Our DFT code projects the states on free atoms' orbitals, made orthogonal by Löwdin's method, and our own script averages over energy, so counts and shares are approximate.", "A shell's centre is the mean energy of the middle 80% of its filled states, over all its element's atoms, and its marks are the means around their 10% and 90% points. Its count includes its share of the bonds, so a formally empty shell has one too.", "Energies are from the Fermi level, and states are counted down to −12 eV, or −17 for La 5d, Sb 5s and Sb 5p. A shell may have gaps between its marks, so its centre is a mean and needn't be a level. Weight in a distant band can pull a mark far out, and the centre too.", "Densities of states are of both spins, and are converged to about 5%, except beside narrow peaks and in dips. Those at the Fermi level are averaged over about 0.1 eV, so beside a steep edge they take in its tail.", "The rest of the states lies in shells that aren't named, such as most elements' outer s, or in no orbital, as between the atoms. Most metals' empty p shells aren't projected on, so their neighbours' counts and shares take in part of that weight.", "The empty d shell of Ca is projected on for the shares, and not for the counts.", "The d shells of Ca and La are wide enough to take in part of the neighbours' states, so their weight in the filled states and at the Fermi level can be too high.", "The f shell of La is empty in the free atom, so its count is mixed in from other states, and its weight in the filled states and at the Fermi level depends much on the projection.", "These states are calculated without spin–orbit coupling, which would split Sb 5p."], "values": {"filled_shells": {"La 5d": {"electrons_per_atom": 2.2, "centre_eV": null, "lower_mark_eV": null, "upper_mark_eV": -0.1}, "La 4f": {"electrons_per_atom": 0.1, "centre_eV": -1.97, "lower_mark_eV": -4.0, "upper_mark_eV": -0.1}, "Sb 5s": {"electrons_per_atom": 1.6, "centre_eV": -9.55, "lower_mark_eV": -9.8, "upper_mark_eV": -9.2}, "Sb 5p": {"electrons_per_atom": 4.5, "centre_eV": -2.69, "lower_mark_eV": -3.7, "upper_mark_eV": -2.0}}, "states_at_the_fermi_level_per_eV_per_atom": 0.68, "mean_states_per_eV_per_atom_in_ranges_from_the_fermi_level": {"−1.5 to 0 eV": 0.13, "−0.3 to 0 eV": 0.52, "0 to 0.3 eV": 0.61, "0 to 1.5 eV": 2.27}, "shares_at_the_fermi_level_percent": {"La 5d": 46, "Ca 3d": 37, "La 4f": 5, "Sb 5p": 3, "the rest": 9}, "states_at_the_fermi_level_per_eV_per_atom_of_its_element": {"La 5d": 1.55, "La 4f": 0.17, "Ca 3d": 0.63, "Sb 5s": 0.004, "Sb 5p": 0.048}}, "structure": {"cell": {"a": 4.972, "c": 7.944}, "sites": [["La", "1a", 0, 0, 0], ["Ca", "2d", "1/3", "2/3", 0.3608], ["Sb", "2d", "1/3", "2/3", 0.7747]], "relaxed_in": "r²SCAN+rVV10", "starting_structure": "a guess, made by putting other elements into a known structure and scaling its cell"}, "ground_state": {"method": "r²SCAN+rVV10", "program": "our DFT code", "energy_above_hull_meV_per_atom": 96, "magnetic_order": "none"}, "notes_on_the_results": {"notes": ["Part of La 5d lies far down, among the s bands, which pull its lower mark down to −6.8 eV, and can pull its centre too, which comes out at −2.33 eV, so neither is given as a value.", "Within 1.5 eV of the Fermi level the density of states, per eV and atom and averaged over about 0.1 eV, is highest (7.32) at +1.30 eV. Unaveraged, it is under 0.002, as in a gap or a very light band, from about −1.68 to −0.58 eV."]}, "run_times": {"this_property": ["Our DFT code, r²SCAN+rVV10 single point with density of states, 2 runs (5 atoms, 320 k-points, 2,025-point k-mesh for the density of states): 12 to 16 s each on 16 vCPUs (AMD EPYC).", "Of these, the runs added for the analysis of the shells (methods run: r²SCAN+rVV10) used 3.2 vCPU-minutes.", "Of these, the runs added for the analysis of the Fermi level (methods run: r²SCAN+rVV10) used 4.3 vCPU-minutes.", "A calculation may also rest on runs that weren't added for it."]}}